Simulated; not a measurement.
{"formula": "K2TiAt6", "space_group": "Fm-3m", "property": "band gap", "method": {"name": "HSE06, without phonons or spin–orbit coupling, but for the values that name the coupling", "program": "dft", "known_error": "We have no test on such crystals, and in our tests on other compounds of early transition metals HSE06 was usually wider than the measured gap, mostly an edge of absorption, by 0.4 to 1.0 eV."}, "notes": ["The change that spin–orbit coupling makes to the gap is from HSE06 made self-consistent with it.", "The remaining notes are on the crystal's structure and ground state.", "Nearly all the compounds of At from which the hull is built are copies of like elements' compounds, so a missing competing phase is likelier than usual.", "Spin–orbit coupling, left out unless a result names it, is strong in At. In our r²SCAN tests it raised four astatides' formation energies by 0.2 eV per At atom, lowered KAtF₄'s by as much, and narrowed the astatides' gaps by up to 0.9 eV.", "The ground state's two gaps alone don't show whether spin–orbit coupling has inverted the bands."], "structure": {"cell": {"a": 11.522}, "sites": [["K", "8c", 0.25, 0.25, 0.25], ["Ti", "4a", 0, 0, 0], ["At", "24e", 0.2472, 0, 0]], "relaxed_in": "r²SCAN+rVV10", "starting_structure": "a guess, made by putting other elements into another crystal's structure, with its cell estimated from like compounds, by learned potentials and a fit to DFT's volumes"}, "values": {"band_gap_eV": 1.36, "gap_type": "indirect, but nearly direct", "valence_top_at": "Γ", "conduction_bottom_at": "X", "least_direct_gap_eV": 1.38, "least_direct_gap_at": "Γ", "band_gap_with_spin_orbit_eV": 0.97, "gap_type_with_spin_orbit": "indirect", "least_direct_gap_with_spin_orbit_eV": 1.0}, "ground_state": {"method": "r²SCAN+rVV10", "program": "dft", "energy_above_hull_meV_per_atom": 31, "band_gap_eV": 0.66, "band_gap_with_spin_orbit_eV": 0.4, "magnetic_order": "none"}, "run_times": {"this_property": ["HSE06 single point (9 atoms, 4×4×4 k-mesh): 68 s on 16 vCPUs (Intel Xeon).", "HSE06 single point with band energies (9 atoms, 3×3×3 k-mesh, bands at 3 k-points): 89 s on 16 vCPUs (Intel Xeon).", "HSE06+SOC single point with band energies (9 atoms, 3×3×3 k-mesh, bands at 1 k-point): 4.6 min on 32 vCPUs (Intel Xeon).", "Together these used 3.2 vCPU-hours."]}}